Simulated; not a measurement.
{"material": "P2₁/c La₂SiO₅(100) on Fm-3m SrCl₂(110)", "family": "junctions of semiconductors and insulators", "design": {"substrate": "SrCl2", "film": "La2SiO5", "fit": 1}, "method": "One abrupt interface between two stoichiometric slabs in vacuum, at 0 K, with the film strained to the substrate. Indices are on the axes of each space group's standard setting. Each crystal was relaxed beforehand in r²SCAN+rVV10 in VASP. The learned potential PET-MAD ranked its faces and endings, and with D3 chose the arrangement, and but for magnetic metals and some other magnets set the film's thinning and inner displacements and each slab's far face, which DFT holds as they are. r²SCAN+rVV10 in our DFT code (PAW, 480 eV, dipole correction) relaxed up to 6 Å on each side of the interface, and the same atoms of each slab alone, for up to three pairs of endings. The values are those of the pair with the highest work of separation less the cost of its two cuts, which is the potential's less what the bare slabs gain in DFT. Band edges are those of the unstrained bulk crystals in HSE06, plus any spin–orbit shift from r²SCAN in VASP, lined up by the atoms' potentials in each slab's middle, and followed to the interface along any field there.", "check_against_measurements": {"summary": "The valence offsets were compared with published measurements on 103 pairs, whatever face was measured, and the conduction offsets on 40, many of them derived from measured gaps. They were 0.91 and 0.93 eV off (root mean square). Half of the valence offsets were within 0.38 eV, but 19 missed by over 1 eV, and the worst by 3.9 eV. Sorted afterwards, those with a face that is said to be made neutral by a partly filled plane, or with a warning of a field, did no better than predicting no change, and those with a gap of over 6 eV were about 1.2 eV off. The work and the dipole are unchecked. About a fifth of the library was added after this comparison: most of its magnets, ordered alloys and semimetals, every crystal of over 24 atoms, and those with Pr, Nd or a noble gas.", "properties": {"valence offset": {"bar": "missed, with a mean error in a change of 0.92 eV, against a bar of 0.35 and 1.76 for predicting no change", "least_change_taken_as_resolved": "0.95 eV"}, "conduction offset": {"bar": "missed, with a mean error in a change of 0.70 eV, against a bar of 0.35 and 1.42 for predicting no change", "least_change_taken_as_resolved": "0.95 eV"}}}, "known_limit": "Our DFT code often warns that a k-mesh, which is shifted off Γ, lacks the crystal's symmetry. For 107 bulk crystals with that warning, the HSE06 gaps were within 0.1 eV of VASP's. Its effect on the slabs is untested.", "warnings": ["Only those faces of La₂SiO₅ that have small cells were tried, so it may have one of lower energy.", "Nothing tests how far the two crystals would react in time, or whether this interface could be grown. Other faces, endings or oxygen contents can give very different values."], "caution": "Some of these results are doubtful; see the notes after them.", "substrate": {"formula": "SrCl2", "space_group": "Fm-3m", "lattice_lengths_A": [6.962, 6.962, 6.962], "face": "(110)", "cells_in_the_ending": 1, "outer_planes_before_relaxing": "SrCl₂, SrCl₂ at 2.5 Å", "on_the_relaxed_bare_face": "each element's outermost atom lies at a depth of 0.0 Å for Cl and 0.3 Å for Sr", "hse06_gap_eV": 6.65, "r2scan_rvv10_gap_without_spin_orbit_coupling_eV": 5.85, "spin_orbit_coupling_included": true, "bare_ionisation_energy_eV": 7.22, "bare_electron_affinity_eV": 0.57}, "film": {"formula": "La2SiO5", "space_group": "P2_1/c", "lattice_lengths_A": [9.279, 7.502, 7.012], "face": "(100)", "cells_in_the_ending": 1, "outer_planes_before_relaxing": "La₂O₂, O₂ at 0.4 Å, Si₂O₂ at 1.0 Å, O₄ at 2.6 Å", "on_the_relaxed_bare_face": "each element's outermost atom lies at a depth of 0.0 Å for O, 0.1 Å for La and 0.7 Å for Si", "note": "The lattice lengths are the unstrained crystal's, and the bare levels the strained film's.", "hse06_gap_eV": 6.24, "r2scan_rvv10_gap_without_spin_orbit_coupling_eV": 5.07, "spin_orbit_coupling_included": true, "bare_ionisation_energy_eV": 6.1, "bare_electron_affinity_eV": -0.14}, "fit": "2 cells of La₂SiO₅(100) on 3 of SrCl₂(110), with [001] along [001], in 102.8 Å² and 264 atoms; the film is strained by −0.7% and −1.6% in the plane and +1.4% along its normal", "values": {"valence_offset_eV": 0.45, "conduction_offset_eV": 0.05, "work_of_separation_J_per_m2": 0.71, "shortest_distance_across_A": 2.47, "interface_dipole_eV": -0.67, "alignment": "between types I and II, as the two conduction edges are nearly level"}, "standard_errors": {}, "definitions": {"valence_offset_eV": "The film's valence edge less the substrate's.", "conduction_offset_eV": "The film's conduction edge less the substrate's.", "work_of_separation_J_per_m2": "The energy to part the interface into two relaxed slabs, with the film still strained.", "shortest_distance_across_A": "The shortest distance between an atom of the substrate and one of the film.", "interface_dipole_eV": "How far joining raises the film's levels against the substrate's, from where a common vacuum level puts them."}, "search": ["the learned potential PET-MAD, with D3's dispersion, relaxed 32 placings, and has a work of separation of 0.70 J/m² for this one", "SrCl₂ ends, before relaxing and in one cell of its face, in SrCl₂, SrCl₂ at 2.5 Å", "La₂SiO₅ ends, before relaxing and in one cell of its face, in La₂O₂, O₂ at 0.4 Å, Si₂O₂ at 1.0 Å, O₄ at 2.6 Å"], "other_endings": [], "bonding": "shortest distance across 2.47 Å (O–Sr, the film's atom first); contacts within 1.17 times their covalent radii and 0.7 Å of both atoms' shortest: O–Sr 3.9 per nm² at 2.47–2.62 Å, La–Cl 5.8 per nm² at 2.95–3.24 Å, Si–Sr 1.0 per nm² at 3.13 Å", "structure": {"cell_A": [[0.0, 6.962, 0.0], [-14.769, 0.0, 0.0], [0.0, 0.0, 60.48]], "symbols": "Sr Cl Cl Sr Cl Cl Sr Cl Cl Sr Cl Cl Sr Cl Cl Sr Cl Cl Sr Cl Cl Sr Cl Cl Sr Cl Cl Sr Cl Cl Sr Cl Cl Sr Cl Cl Sr Cl Cl Sr Cl Cl Sr Cl Cl Sr Cl Cl Sr Cl Cl Sr Cl Cl Sr Cl Cl Sr Cl Cl Sr Cl Cl Sr Cl Cl Sr Cl Cl Sr Cl Cl O O La La O O Si Si O O O O O O La La La La O O O O O O Si Si O O La La O O O O La La O O Si Si O O O O O O La La La La O O O O O O Si Si O O La La O O O O La La O O Si Si O O O O O O La La La La O O O O O O Si Si O O La La O O O O La La O O Si Si O O O O O O La La La La O O O O O O Si Si O O La La O O O O La La O O Si Si O O O O O O La La La La O O O O O O Si Si O O La La O O O O La La O O Si Si O O O O O O La La La La O O O O O O Si Si O O La La O O", "substrate_atoms": 72, "positions_from_the_learned_potential_A": [[-7.39, 3.48, 8.23], [-9.85, 5.18, 7.93], [-9.85, 1.79, 7.92], [-9.85, 0.0, 10.34], [-7.38, 1.72, 10.5], [-7.38, 5.25, 10.5], [-7.38, 3.48, 12.92], [-9.85, 5.22, 12.92], [-9.85, 1.74, 12.92], [-9.85, 0.0, 15.39], [-7.38, 1.74, 15.39], [-7.38, 5.22, 15.39], [-7.38, 3.48, 17.85], [-9.85, 5.22, 17.85], [-9.85, 1.74, 17.85], [-9.85, 0.0, 20.31], [-7.38, 1.74, 20.31], [-7.38, 5.22, 20.31], [-7.36, 3.48, 22.79], [-9.74, 5.29, 23.0], [-9.86, 1.78, 23.07], [-10.58, 0.29, 25.9], [-7.57, 0.52, 25.69], [-6.46, 4.06, 25.71], [-2.47, 3.48, 8.23], [-4.93, 5.18, 7.93], [-4.92, 1.79, 7.92], [-4.92, 0.0, 10.34], [-2.46, 1.72, 10.5], [-2.46, 5.25, 10.5], [-2.46, 3.48, 12.92], [-4.92, 5.22, 12.92], [-4.92, 1.74, 12.92], [-4.92, 0.0, 15.39], [-2.46, 1.74, 15.39], [-2.46, 5.22, 15.39], [-2.46, 3.48, 17.85], [-4.92, 5.22, 17.85], [-4.92, 1.74, 17.85], [-4.92, 0.0, 20.31], [-2.46, 1.74, 20.31], [-2.46, 5.22, 20.31], [-2.58, 3.33, 22.76], [-4.86, 5.22, 22.89], [-5.04, 1.68, 22.93], [-4.44, 6.38, 25.68], [-2.34, 1.41, 25.2], [-1.9, 4.86, 25.24], [-12.31, 3.48, 8.23], [-0.0, 5.18, 7.93], [-0.0, 1.79, 7.92], [-14.77, 0.0, 10.34], [-12.31, 1.72, 10.5], [-12.31, 5.25, 10.5], [-12.31, 3.48, 12.92], [0.0, 5.22, 12.92], [0.0, 1.74, 12.92], [0.0, 0.0, 15.39], [-12.31, 1.74, 15.39], [-12.31, 5.22, 15.39], [-12.31, 3.48, 17.85], [0.0, 5.22, 17.85], [0.0, 1.74, 17.85], [0.0, 0.0, 20.31], [-12.31, 1.74, 20.31], [-12.31, 5.22, 20.31], [-12.16, 3.58, 22.73], [-0.01, 5.05, 22.44], [-14.76, 1.86, 22.5], [-0.05, 6.9, 24.48], [-12.87, 1.91, 25.21], [-12.65, 5.25, 25.21], [-6.85, 2.4, 52.53], [-7.22, 5.87, 52.53], [-4.5, 2.28, 52.52], [-2.19, 5.76, 52.52], [-4.72, 4.59, 52.56], [-1.96, 1.1, 52.55], [-8.32, 2.2, 51.91], [-5.76, 5.68, 51.91], [-4.76, 0.03, 51.85], [-1.94, 3.51, 51.85], [-8.06, 1.94, 50.27], [-6.01, 5.41, 50.27], [-4.33, 2.34, 50.25], [-2.37, 5.82, 50.25], [-4.27, 0.02, 49.38], [-2.42, 3.5, 49.38], [-6.18, 3.23, 49.07], [-7.9, 6.71, 49.08], [-6.1, 0.97, 48.2], [-7.98, 4.46, 48.19], [-2.51, 1.25, 48.13], [-4.18, 4.73, 48.12], [-5.7, 3.31, 46.61], [-8.37, 6.81, 46.61], [-2.09, 1.06, 46.56], [-4.6, 4.53, 46.56], [-5.47, 5.77, 45.97], [-8.61, 2.31, 45.98], [-6.29, 1.13, 45.76], [-7.79, 4.63, 45.76], [-3.35, 0.8, 45.6], [-3.34, 4.33, 45.58], [-7.04, 6.49, 43.94], [-7.05, 2.96, 43.94], [-4.09, 6.15, 43.77], [-2.6, 2.66, 43.77], [-4.91, 1.51, 43.56], [-1.78, 4.98, 43.55], [-8.29, 6.23, 42.96], [-5.79, 2.75, 42.97], [-4.69, 3.98, 42.92], [-2.01, 0.48, 42.92], [-7.9, 6.05, 41.38], [-6.19, 2.55, 41.39], [-4.26, 6.31, 41.32], [-2.43, 2.83, 41.33], [-4.28, 4.06, 40.45], [-2.42, 0.58, 40.44], [-6.11, 0.29, 40.17], [-7.96, 3.76, 40.17], [-6.13, 5.0, 39.29], [-7.95, 1.52, 39.28], [-2.48, 5.26, 39.23], [-4.2, 1.8, 39.22], [-5.7, 0.37, 37.7], [-8.37, 3.87, 37.69], [-2.09, 5.08, 37.65], [-4.6, 1.59, 37.64], [-5.47, 2.83, 37.05], [-8.61, 6.33, 37.07], [-6.29, 5.16, 36.84], [-7.79, 1.69, 36.84], [-3.35, 4.82, 36.68], [-3.34, 1.39, 36.67], [-7.04, 3.55, 35.02], [-7.05, 0.02, 35.03], [-4.09, 3.21, 34.86], [-2.6, 6.68, 34.86], [-4.91, 5.53, 34.65], [-1.78, 2.04, 34.63], [-8.29, 3.29, 34.05], [-5.79, 6.77, 34.06], [-4.69, 1.03, 34.01], [-2.01, 4.5, 34.0], [-7.9, 3.09, 32.48], [-6.2, 6.58, 32.49], [-4.27, 3.38, 32.44], [-2.41, 6.85, 32.44], [-4.23, 1.14, 31.52], [-2.45, 4.59, 31.56], [-6.12, 4.32, 31.29], [-7.99, 0.83, 31.25], [-6.11, 2.01, 30.42], [-7.98, 5.51, 30.42], [-2.35, 2.37, 30.41], [-4.28, 5.9, 30.34], [-5.67, 4.36, 28.87], [-8.41, 0.84, 28.81], [-2.16, 2.14, 28.75], [-4.63, 5.64, 28.75], [-5.61, 6.72, 28.01], [-8.45, 3.31, 28.27], [-6.06, 2.14, 28.07], [-7.98, 5.55, 28.06], [-3.64, 1.97, 28.18], [-3.28, 5.5, 27.9], [-14.24, 2.4, 52.53], [-14.61, 5.87, 52.53], [-11.89, 2.28, 52.52], [-9.57, 5.76, 52.52], [-12.11, 4.59, 52.56], [-9.35, 1.1, 52.55], [-0.93, 2.2, 51.91], [-13.14, 5.68, 51.91], [-12.14, 0.03, 51.85], [-9.32, 3.51, 51.85], [-0.67, 1.94, 50.27], [-13.4, 5.41, 50.27], [-11.71, 2.34, 50.25], [-9.75, 5.82, 50.25], [-11.65, 0.02, 49.38], [-9.81, 3.5, 49.38], [-13.56, 3.23, 49.07], [-0.52, 6.71, 49.08], [-13.48, 0.97, 48.2], [-0.59, 4.46, 48.19], [-9.89, 1.25, 48.13], [-11.57, 4.73, 48.12], [-13.08, 3.31, 46.61], [-0.99, 6.81, 46.61], [-9.48, 1.06, 46.56], [-11.98, 4.53, 46.56], [-12.86, 5.77, 45.97], [-1.22, 2.31, 45.98], [-13.68, 1.13, 45.76], [-0.4, 4.63, 45.76], [-10.73, 0.8, 45.6], [-10.72, 4.33, 45.58], [-14.42, 6.49, 43.94], [-14.43, 2.96, 43.94], [-11.47, 6.15, 43.77], [-9.99, 2.66, 43.77], [-12.3, 1.51, 43.56], [-9.16, 4.98, 43.55], [-0.91, 6.23, 42.96], [-13.17, 2.75, 42.97], [-12.07, 3.98, 42.92], [-9.4, 0.48, 42.92], [-0.52, 6.05, 41.38], [-13.57, 2.55, 41.39], [-11.64, 6.31, 41.32], [-9.82, 2.83, 41.33], [-11.66, 4.06, 40.45], [-9.81, 0.58, 40.44], [-13.49, 0.29, 40.17], [-0.58, 3.76, 40.17], [-13.51, 5.0, 39.29], [-0.57, 1.52, 39.28], [-9.87, 5.26, 39.23], [-11.58, 1.8, 39.22], [-13.08, 0.37, 37.7], [-0.99, 3.87, 37.69], [-9.48, 5.08, 37.65], [-11.98, 1.59, 37.64], [-12.86, 2.83, 37.05], [-1.22, 6.33, 37.07], [-13.68, 5.16, 36.84], [-0.4, 1.69, 36.84], [-10.73, 4.82, 36.68], [-10.72, 1.39, 36.67], [-14.42, 3.55, 35.02], [-14.43, 0.02, 35.03], [-11.47, 3.21, 34.86], [-9.99, 6.68, 34.86], [-12.3, 5.53, 34.65], [-9.16, 2.04, 34.63], [-0.91, 3.29, 34.05], [-13.17, 6.77, 34.06], [-12.07, 1.03, 34.01], [-9.4, 4.5, 34.0], [-0.48, 3.11, 32.49], [-13.58, 6.57, 32.48], [-11.67, 3.39, 32.42], [-9.83, 6.83, 32.44], [-11.63, 1.11, 31.54], [-9.85, 4.59, 31.51], [-13.47, 4.34, 31.21], [-0.6, 0.84, 31.24], [-13.48, 2.04, 30.39], [-0.62, 5.5, 30.37], [-9.87, 2.33, 30.32], [-11.65, 5.89, 30.26], [-12.94, 4.34, 28.71], [-1.13, 0.83, 28.74], [-9.47, 2.11, 28.71], [-11.98, 5.69, 28.63], [-13.07, 6.8, 28.09], [-1.1, 3.27, 28.22], [-13.43, 2.14, 28.08], [-0.83, 5.54, 28.06], [-10.79, 1.85, 27.83], [-10.58, 5.67, 27.83]], "relaxed_positions_A": [[-7.39, 3.48, 8.23], [-9.85, 5.18, 7.93], [-9.85, 1.79, 7.92], [-9.85, 0.0, 10.34], [-7.38, 1.72, 10.5], [-7.38, 5.25, 10.5], [-7.38, 3.48, 12.92], [-9.85, 5.22, 12.92], [-9.85, 1.74, 12.92], [-9.85, 0.0, 15.39], [-7.38, 1.74, 15.39], [-7.38, 5.22, 15.39], [-7.38, 3.48, 17.85], [-9.85, 5.22, 17.85], [-9.85, 1.74, 17.85], [-9.85, 0.0, 20.31], [-7.38, 1.74, 20.31], [-7.38, 5.22, 20.31], [-7.36, 3.49, 22.82], [-9.73, 5.29, 22.93], [-9.87, 1.77, 23.07], [-10.6, 0.34, 25.96], [-7.6, 0.52, 25.72], [-6.45, 4.06, 25.72], [-2.47, 3.48, 8.23], [-4.93, 5.18, 7.93], [-4.92, 1.79, 7.92], [-4.92, 0.0, 10.34], [-2.46, 1.72, 10.5], [-2.46, 5.25, 10.5], [-2.46, 3.48, 12.92], [-4.92, 5.22, 12.92], [-4.92, 1.74, 12.92], [-4.92, 0.0, 15.39], [-2.46, 1.74, 15.39], [-2.46, 5.22, 15.39], [-2.46, 3.48, 17.85], [-4.92, 5.22, 17.85], [-4.92, 1.74, 17.85], [-4.92, 0.0, 20.31], [-2.46, 1.74, 20.31], [-2.46, 5.22, 20.31], [-2.58, 3.35, 22.77], [-4.84, 5.26, 22.91], [-5.03, 1.71, 22.87], [-4.41, 6.35, 25.74], [-2.36, 1.41, 25.15], [-1.86, 4.86, 25.26], [-12.31, 3.48, 8.23], [-0.0, 5.18, 7.93], [-0.0, 1.79, 7.92], [-14.77, 0.0, 10.34], [-12.31, 1.72, 10.5], [-12.31, 5.25, 10.5], [-12.31, 3.48, 12.92], [0.0, 5.22, 12.92], [0.0, 1.74, 12.92], [0.0, 0.0, 15.39], [-12.31, 1.74, 15.39], [-12.31, 5.22, 15.39], [-12.31, 3.48, 17.85], [0.0, 5.22, 17.85], [0.0, 1.74, 17.85], [0.0, 0.0, 20.31], [-12.31, 1.74, 20.31], [-12.31, 5.22, 20.31], [-12.16, 3.59, 22.75], [-0.01, 5.07, 22.45], [-14.76, 1.86, 22.49], [-0.04, 6.93, 24.5], [-12.89, 1.97, 25.23], [-12.59, 5.31, 25.14], [-6.88, 2.38, 52.58], [-7.25, 5.86, 52.57], [-4.52, 2.27, 52.56], [-2.21, 5.74, 52.57], [-4.75, 4.57, 52.6], [-1.98, 1.08, 52.6], [-8.34, 2.18, 51.96], [-5.78, 5.66, 51.95], [-4.78, 0.02, 51.89], [-1.96, 3.49, 51.89], [-8.08, 1.92, 50.32], [-6.04, 5.4, 50.31], [-4.35, 2.32, 50.29], [-2.39, 5.8, 50.3], [-4.29, -0.0, 49.42], [-2.44, 3.48, 49.42], [-6.2, 3.21, 49.12], [-7.92, 6.69, 49.12], [-6.12, 0.95, 48.24], [-8.0, 4.44, 48.23], [-2.53, 1.24, 48.18], [-4.21, 4.72, 48.17], [-5.72, 3.29, 46.65], [-8.4, 6.79, 46.65], [-2.12, 1.04, 46.61], [-4.62, 4.52, 46.6], [-5.5, 5.76, 46.01], [-8.63, 2.3, 46.03], [-6.31, 1.12, 45.8], [-7.81, 4.61, 45.8], [-3.37, 0.78, 45.64], [-3.36, 4.32, 45.63], [-7.06, 6.47, 43.98], [-7.07, 2.94, 43.99], [-4.11, 6.13, 43.82], [-2.62, 2.64, 43.82], [-4.93, 1.5, 43.61], [-1.8, 4.96, 43.59], [-8.31, 6.22, 43.01], [-5.81, 2.74, 43.01], [-4.71, 3.96, 42.96], [-2.03, 0.47, 42.96], [-7.92, 6.03, 41.42], [-6.21, 2.53, 41.43], [-4.28, 6.29, 41.37], [-2.46, 2.82, 41.37], [-4.3, 4.05, 40.49], [-2.44, 0.57, 40.49], [-6.13, 0.27, 40.21], [-7.99, 3.75, 40.22], [-6.15, 4.99, 39.34], [-7.97, 1.5, 39.33], [-2.5, 5.24, 39.28], [-4.22, 1.79, 39.27], [-5.72, 0.35, 37.74], [-8.4, 3.85, 37.74], [-2.12, 5.06, 37.69], [-4.62, 1.58, 37.69], [-5.5, 2.82, 37.1], [-8.63, 6.32, 37.11], [-6.31, 5.14, 36.89], [-7.81, 1.67, 36.88], [-3.37, 4.81, 36.73], [-3.36, 1.37, 36.71], [-7.06, 3.53, 35.07], [-7.07, 0.0, 35.07], [-4.11, 3.19, 34.9], [-2.62, 6.66, 34.9], [-4.93, 5.52, 34.69], [-1.8, 2.02, 34.68], [-8.31, 3.28, 34.09], [-5.81, 6.76, 34.1], [-4.71, 1.02, 34.05], [-2.03, 4.49, 34.05], [-7.92, 3.08, 32.51], [-6.22, 6.56, 32.52], [-4.3, 3.37, 32.46], [-2.42, 6.84, 32.46], [-4.26, 1.11, 31.57], [-2.47, 4.57, 31.61], [-6.14, 4.31, 31.31], [-8.0, 0.82, 31.28], [-6.12, 2.01, 30.44], [-8.01, 5.51, 30.44], [-2.4, 2.34, 30.41], [-4.28, 5.88, 30.36], [-5.69, 4.35, 28.89], [-8.44, 0.83, 28.84], [-2.18, 2.12, 28.76], [-4.65, 5.62, 28.78], [-5.63, 6.71, 28.03], [-8.48, 3.3, 28.28], [-6.08, 2.12, 28.09], [-8.01, 5.54, 28.08], [-3.65, 1.94, 28.15], [-3.31, 5.48, 27.9], [-14.26, 2.38, 52.58], [-14.63, 5.86, 52.57], [-11.91, 2.27, 52.56], [-9.59, 5.74, 52.57], [-12.13, 4.57, 52.6], [-9.37, 1.08, 52.6], [-0.95, 2.18, 51.96], [-13.17, 5.66, 51.95], [-12.16, 0.02, 51.89], [-9.35, 3.49, 51.89], [-0.69, 1.92, 50.32], [-13.42, 5.4, 50.31], [-11.73, 2.32, 50.29], [-9.77, 5.8, 50.3], [-11.68, -0.0, 49.42], [-9.83, 3.48, 49.42], [-13.58, 3.21, 49.12], [-0.54, 6.69, 49.12], [-13.5, 0.95, 48.24], [-0.62, 4.44, 48.23], [-9.92, 1.24, 48.18], [-11.59, 4.72, 48.17], [-13.1, 3.29, 46.65], [-1.01, 6.79, 46.65], [-9.5, 1.04, 46.61], [-12.0, 4.52, 46.6], [-12.88, 5.76, 46.01], [-1.25, 2.3, 46.03], [-13.7, 1.12, 45.8], [-0.42, 4.61, 45.8], [-10.76, 0.78, 45.64], [-10.75, 4.32, 45.63], [-14.45, 6.47, 43.98], [-14.45, 2.94, 43.99], [-11.5, 6.13, 43.82], [-10.01, 2.64, 43.82], [-12.32, 1.5, 43.61], [-9.18, 4.96, 43.59], [-0.93, 6.22, 43.01], [-13.2, 2.74, 43.01], [-12.09, 3.96, 42.96], [-9.42, 0.47, 42.96], [-0.54, 6.03, 41.42], [-13.59, 2.53, 41.43], [-11.67, 6.29, 41.37], [-9.84, 2.82, 41.37], [-11.68, 4.05, 40.49], [-9.83, 0.57, 40.49], [-13.51, 0.27, 40.21], [-0.6, 3.75, 40.22], [-13.53, 4.99, 39.34], [-0.59, 1.5, 39.33], [-9.89, 5.24, 39.28], [-11.61, 1.79, 39.27], [-13.1, 0.35, 37.74], [-1.01, 3.85, 37.74], [-9.5, 5.06, 37.69], [-12.0, 1.58, 37.69], [-12.88, 2.82, 37.1], [-1.25, 6.32, 37.11], [-13.7, 5.14, 36.89], [-0.42, 1.67, 36.88], [-10.76, 4.81, 36.73], [-10.75, 1.37, 36.71], [-14.45, 3.53, 35.07], [-14.45, 0.0, 35.07], [-11.5, 3.19, 34.9], [-10.01, 6.66, 34.9], [-12.32, 5.52, 34.69], [-9.18, 2.02, 34.68], [-0.93, 3.28, 34.09], [-13.2, 6.76, 34.1], [-12.09, 1.02, 34.05], [-9.42, 4.49, 34.05], [-0.5, 3.09, 32.52], [-13.6, 6.55, 32.52], [-11.71, 3.38, 32.45], [-9.84, 6.82, 32.46], [-11.66, 1.1, 31.59], [-9.86, 4.58, 31.56], [-13.5, 4.34, 31.23], [-0.62, 0.83, 31.27], [-13.5, 2.04, 30.41], [-0.65, 5.5, 30.4], [-9.89, 2.33, 30.36], [-11.68, 5.88, 30.27], [-12.99, 4.36, 28.7], [-1.14, 0.81, 28.75], [-9.49, 2.12, 28.75], [-12.0, 5.69, 28.64], [-13.06, 6.81, 28.06], [-1.12, 3.26, 28.23], [-13.45, 2.14, 28.12], [-0.84, 5.52, 28.09], [-10.83, 1.87, 27.89], [-10.59, 5.67, 27.84]], "largest_force_eV_per_A": 0.053}, "notes_on_the_results": {"warnings": ["The joined cell has rearranged, moving an atom of Cl in SrCl₂ by 1.6 Å, and another search could end elsewhere."]}, "run_times": ["structure search with the learned potential PET-MAD and D3 (264 atoms): 1,148 s on 16 vCPUs (AMD EPYC).", "r²SCAN+rVV10 potentials and edges of a bulk crystal in our DFT code, 2 runs (3 to 32 atoms): 4 to 19 s each on 16 vCPUs (AMD EPYC, Intel Xeon).", "HSE06 band edges of a bulk crystal in our DFT code (3 atoms): 5 s on 16 vCPUs (AMD EPYC).", "HSE06 band edges of a bulk crystal in our DFT code (32 atoms): 12 s on 60 vCPUs (AMD EPYC).", "r²SCAN+rVV10 relaxation of a slab in our DFT code, 3 runs (72 to 264 atoms): 32 to 1,177 s each on 16 vCPUs (AMD EPYC).", "r²SCAN+rVV10 single point of a slab in our DFT code (264 atoms): 245 s on 60 vCPUs (Intel Xeon).", "r²SCAN+rVV10 single point of a slab in our DFT code, 2 runs (72 to 192 atoms): 37 to 187 s each on 16 vCPUs (AMD EPYC, Intel Xeon)."]}